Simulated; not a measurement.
{"property": "how strain changes a point defect's energies", "host": "In0.5Ga0.5As ordered in (001) planes", "formula": "InGaAs2", "defect": "a vacancy of As paired with a vacancy of In", "symbol": "v_As–v_In", "method": "Plane-wave PAW DFT, in a supercell of 256 sites with one k-point away from Γ, Gaussian smearing of 0.01 eV and no symmetry, at 0 K and without vibrations, dispersion or spin–orbit coupling. Each charge starts from its own lowest site, structure and spin, which a search of many sites, rebonded shapes and random moves had found in r²SCAN and HSE06, without strain and with an older build. Other low shapes or spins were tried again here, and any that came lower was taken. HSE06 relaxed the atoms to 0.005 eV/Å without strain, and to 0.01 at each strain of the series. DD-r²SCAN and r²SCAN each moved the atoms again, without strain. Each method has its own lattice and elastic constants, and its cutoff's middle is 390 eV in HSE06, 450 eV in DD-r²SCAN and 450 eV in r²SCAN. DD-r²SCAN is a dielectric-dependent global hybrid on r²SCAN, whose 8.0% of exact exchange is the inverse of r²SCAN's optical permittivity. Each relaxed cell was searched for lower electronic states, with an open shell's net spin held. A strained one starts from the unstrained structure and magnetic order, so another form may come lower under strain. Dipoles come from the stress less the perfect supercell's, averaged over the defect's own symmetry. Charged formation energies have Kumagai and Oba's correction, with r²SCAN's static permittivity and its slope in the strain. Their dipoles take the band edge's own slope, in place of the program's estimated offset.", "known_error": "Against measurements, and as a share of their mean size, HSE06 missed the volumes of 12 dopants in Si, Ge, GaAs and diamond by 20% on average, the pressure shifts of 16 levels in Si, Ge, GaAs and InP by 19%, and the traceless dipoles of 6 defects in Si and diamond by 26%, with every clear sign right. Most of those levels' shifts are largely the band's own. No other host was checked, and so no oxide or nitride.", "definitions": "Strain and stress are positive in tension. The conventional cell's a lies along x and its b in the plane of x and y, and tensors are listed as xx, yy, zz, yz, xz and xy. The elastic dipole is minus the formation energy's slope in the strain, with the atoms' chemical potentials fixed. The relaxation volume is that energy's slope in the pressure, where 1 Å³ is 6.24 meV/GPa. It's the crystal's change of volume at a fixed number of sites. An atom's listed neighbours are only its nearest, and may leave out bonds that are over about a tenth longer. So these volumes and the series leave out the new site that a vacancy's atom may take elsewhere, which its formation volume and enthalpy would include. This ordered cell's [1 0 0] is zinc blende's [1 1 0]. A charged defect's values depend on where its electrons go, and have the Fermi level tied to the valence band's top unless they name the conduction band. Where a strain splits either edge, dipoles and slopes take its mean, while the series takes the highest valence state and the lowest conduction one. Under biaxial strain the crystal is a film on the named plane with a free face, and under uniaxial stress a bar along the named direction with free sides, both by linear elasticity. Slopes are for the printed orientation under each equivalent plane or direction. The series takes at each sign the one that lowers the energy most, as if the defect could turn. Each charge is oriented and turned by itself, so the difference of two charges' printed slopes needn't be a level's. The values hold only for the printed form and its copies under the host's symmetry. Any form on an unlike site or along an unlike bond wasn't strained, though it can lie close in energy and have slopes of the other sign.", "notes": ["At a biaxial strain of +2% in HSE06, the charge +1 may have changed its form, as an atom moved 0.36 Å, its spin moved and its energy is 28 meV lower than the stresses account for."], "host_crystal": {"space_group": "P-4m2", "a_b_c_Å": {"HSE06": [4.16, 4.16, 5.926], "DD-r²SCAN": [4.144, 4.144, 5.91], "r²SCAN": [4.153, 4.153, 5.922]}, "volume_per_atom_Å3": {"HSE06": 25.64, "DD-r²SCAN": 25.38, "r²SCAN": 25.54}, "bulk_modulus_GPa": {"HSE06": 64, "DD-r²SCAN": 66, "r²SCAN": 64}, "elastic_constants_in_HSE06_GPa": {"C11": 119, "C12": 24, "C13": 47, "C33": 100, "C44": 47, "C66": 25}, "band_gap_eV": {"HSE06": 0.61, "DD-r²SCAN": 0.67, "r²SCAN": 0.3}, "gap_under_pressure_meV_per_GPa": {"HSE06": 103.9, "DD-r²SCAN": 99.5, "r²SCAN": 96.0}, "dipole_to_add_per_unit_charge_for_the_conduction_band_in_HSE06_eV": [5.9, 5.9, 8.3, 0.0, 0.0, 0.0]}, "states": [{"charge": 1, "net_spin_μB": 1, "structure_in_HSE06": {"point_group_within_0.04_Å": "m", "in_words": "A site of In, which in the perfect crystal has 4 neighbours at a mean 2.62 Å, is empty, with 3 As at 2.23 to 2.30 Å from its middle. A site of As, which in the perfect crystal has 4 neighbours at a mean 2.56 Å, is empty, with 2 Ga at 3.11 Å and 1 In at 3.12 Å from its middle. The host's other largest moves are Ga by 0.62 Å, Ga by 0.62 Å, In by 0.50 Å and As by 0.41 Å. The largest moments, in μB, are 0.28 on As and 0.26 on As.", "nearest_atoms_Å": ["As 0.00 -2.74 0.64", "As -1.71 -1.05 -2.31", "As 1.72 -1.05 -2.32", "Ga 2.59 1.01 2.51", "Ga -2.59 1.01 2.51", "In 0.00 3.49 -1.14"]}, "elastic_dipole_eV": {"HSE06": [-3.0, -2.0, -0.2, -0.5, 0.0, 0.0], "DD-r²SCAN": [-3.0, -2.6, -0.5, -0.4, 0.0, 0.0], "r²SCAN": [-2.8, -2.7, -0.7, -0.3, 0.0, 0.0]}, "relaxation_volume_Å3": {"HSE06": -4.4, "DD-r²SCAN": -5.0, "r²SCAN": -5.2}, "relaxation_volume_with_the_Fermi_level_at_the_conduction_band_Å3": {"HSE06": 12.2, "DD-r²SCAN": 10.9, "r²SCAN": 10.2}, "slopes_of_the_formation_energy": {"meV_per_%_of_biaxial_strain": {"(0 0 1)": {"HSE06": 48, "DD-r²SCAN": 51, "r²SCAN": 48}}, "meV_per_%_of_strain_under_uniaxial_stress": {"[1 0 0]": {"HSE06": 28, "DD-r²SCAN": 27, "r²SCAN": 24}, "[0 1 0]": {"HSE06": 19, "DD-r²SCAN": 23, "r²SCAN": 23}}}}, {"charge": 0, "net_spin_μB": 0, "structure_in_HSE06": {"point_group_within_0.04_Å": "m", "in_words": "A site of In, which in the perfect crystal has 4 neighbours at a mean 2.62 Å, is empty, with 3 As at 2.21 to 2.23 Å from its middle. A site of As, which in the perfect crystal has 4 neighbours at a mean 2.56 Å, is empty, with 2 Ga at 3.11 Å and 1 In at 3.12 Å from its middle. The host's other largest moves are Ga by 0.62 Å, Ga by 0.62 Å, In by 0.50 Å and As by 0.42 Å.", "nearest_atoms_Å": ["As 0.00 -2.73 0.63", "As 1.74 -1.04 -2.20", "As -1.73 -1.04 -2.20", "Ga 2.61 1.01 2.48", "Ga -2.61 1.01 2.48", "In 0.00 3.48 -1.15"]}, "elastic_dipole_eV": {"HSE06": [1.1, -6.5, -1.6, -0.6, 0.0, 0.0], "DD-r²SCAN": [1.1, -7.1, -1.8, -0.6, 0.0, 0.0], "r²SCAN": [0.8, -7.1, -2.0, -0.5, 0.0, 0.0]}, "relaxation_volume_Å3": {"HSE06": -5.8, "DD-r²SCAN": -6.4, "r²SCAN": -6.9}, "slopes_of_the_formation_energy": {"meV_per_%_of_biaxial_strain": {"(0 0 1)": {"HSE06": 39, "DD-r²SCAN": 42, "r²SCAN": 43}}, "meV_per_%_of_strain_under_uniaxial_stress": {"[1 0 0]": {"HSE06": -19, "DD-r²SCAN": -21, "r²SCAN": -19}, "[0 1 0]": {"HSE06": 58, "DD-r²SCAN": 62, "r²SCAN": 61}}}}], "levels": [{"transition": "(+1/0)", "above_the_valence_band_eV": {"HSE06": 0.13, "DD-r²SCAN": 0.15, "r²SCAN": 0.0}, "growth_of_its_distance_from_the_valence_band_meV_per_GPa": {"HSE06": -9, "DD-r²SCAN": -8, "r²SCAN": -11}, "growth_of_its_distance_from_the_conduction_band_meV_per_GPa": {"HSE06": 113, "DD-r²SCAN": 108, "r²SCAN": 107}}], "agreement_of_the_methods": "Each of the defect's volumes and slopes has 3 methods. Of the 11 that aren't close to zero, they agree on every sign, and their range is a median 14% of the largest size. They agree on the order of the charges' volumes.", "series_in_HSE06": {"hydrostatic_pressure": {"volume_change_%": [-1.5, 0.0, 1.5], "pressure_GPa": [1.0, 0.0, -0.92], "band_gap_eV": [0.708, 0.608, 0.509], "charge_+1": {"change_in_formation_energy_meV": [-38, 0, 15], "the_same_at_the_conduction_band_meV": [62, 0, -84], "mean_distance_from_an_empty_site_of_In_to_its_neighbours_Å": [2.224, 2.27, 2.317], "mean_distance_from_an_empty_site_of_As_to_its_neighbours_Å": [3.079, 3.112, 3.144]}, "charge_0": {"change_in_formation_energy_meV": [-46, 0, 24], "mean_distance_from_an_empty_site_of_In_to_its_neighbours_Å": [2.184, 2.226, 2.266], "mean_distance_from_an_empty_site_of_As_to_its_neighbours_Å": [3.078, 3.111, 3.144]}, "(+1/0)_above_the_valence_band_eV": [0.121, 0.129, 0.139]}, "biaxial_strain_on_(0 0 1)": {"strain_%": [-2.0, -1.0, 0.0, 1.0, 2.0], "stress_GPa": [-2.12, -1.02, 0.0, 0.96, 1.85], "volume_change_per_unit_strain": 1.05, "band_gap_eV": [0.675, 0.645, 0.608, 0.566, 0.484], "rise_of_the_valence_top_beyond_its_mean_slope_meV": [7, 2, 0, 1, 41], "what_spin–orbit_coupling_would_add_to_that_rise_meV": [1, 0, 0, 0, -10], "charge_+1": {"change_in_formation_energy_meV": [-175, -67, 0, 29, 13], "the_same_at_the_conduction_band_meV": [-108, -30, 0, -13, -111], "mean_distance_from_an_empty_site_of_In_to_its_neighbours_Å": [2.22, 2.243, 2.27, 2.299, 2.389], "mean_distance_from_an_empty_site_of_As_to_its_neighbours_Å": [3.057, 3.086, 3.112, 3.136, 3.161]}, "charge_0": {"change_in_formation_energy_meV": [-145, -55, 0, 24, 19], "mean_distance_from_an_empty_site_of_In_to_its_neighbours_Å": [2.191, 2.207, 2.226, 2.244, 2.267], "mean_distance_from_an_empty_site_of_As_to_its_neighbours_Å": [3.061, 3.087, 3.111, 3.136, 3.16]}, "(+1/0)_above_the_valence_band_eV": [0.159, 0.141, 0.129, 0.124, 0.136]}, "uniaxial_stress_along_[1 0 0]_unless_another_is_named": {"strain_%": [-1.0, 0.0, 1.0], "stress_GPa": [-0.99, 0.0, 0.95], "volume_change_per_unit_strain": 0.52, "band_gap_eV": [0.587, 0.608, 0.552], "rise_of_the_valence_top_beyond_its_mean_slope_meV": [39, 0, 36], "what_spin–orbit_coupling_would_add_to_that_rise_meV": [-29, 0, -25], "charge_+1": {"direction": ["[1 0 0]", null, "[0 1 0]"], "change_in_formation_energy_meV": [-1, 0, 48], "the_same_at_the_conduction_band_meV": [-22, 0, -8], "mean_distance_from_an_empty_site_of_In_to_its_neighbours_Å": [2.252, 2.27, 2.277], "mean_distance_from_an_empty_site_of_As_to_its_neighbours_Å": [3.094, 3.112, 3.118]}, "charge_0": {"direction": ["[0 1 0]", null, "[1 0 0]"], "change_in_formation_energy_meV": [-65, 0, -27], "mean_distance_from_an_empty_site_of_In_to_its_neighbours_Å": [2.219, 2.226, 2.237], "mean_distance_from_an_empty_site_of_As_to_its_neighbours_Å": [3.106, 3.111, 3.129]}, "(+1/0)_above_the_valence_band_eV": [0.065, 0.129, 0.054]}}, "run_times": ["r²SCAN relaxation and search for lower states of the perfect supercell, in the DFT code (256 atoms): 312 s on 32 vCPUs (AMD EPYC).", "r²SCAN relaxation, in the DFT code, 2 runs (254 atoms): 262 to 524 s each on 32 vCPUs (AMD EPYC).", "HSE06 relaxation and search for lower states of the perfect supercell, in the DFT code (256 atoms): 104 s on one H200.", "HSE06 relaxation and search for lower states, in the DFT code, 3 runs (254 atoms): 109 to 160 s each on one H200.", "HSE06 relaxations and searches for lower states under strain of the perfect supercell, in the DFT code, 4 runs (256 atoms): 194 to 353 s each on one H200.", "HSE06 relaxations and searches for lower states under strain, in the DFT code, 2 runs (254 atoms): 804 to 816 s each on one H200.", "r²SCAN relaxation, in the DFT code, 2 runs (254 atoms): 400 to 603 s each on 16 vCPUs (AMD EPYC).", "DD-r²SCAN relaxation and search for lower states of the perfect supercell, in the DFT code (256 atoms): 133 s on one H200.", "DD-r²SCAN relaxation and search for lower states, in the DFT code, 2 runs (254 atoms): 146 to 148 s each on one H200.", "r²SCAN relaxation and search for lower states, in the DFT code, 2 runs (254 atoms): 580 to 1,037 s each on 32 vCPUs (AMD EPYC)."]}